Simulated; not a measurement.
{"series": "added S, on a rearranged form of bare C54-TiSi₂(001)", "what_changes": "the coverage", "about": "These values are gathered from the members' own records, and the series may have further members that aren't given here. A pair of members is compared in the methods that have both. The methods disagree on it if two put it in opposite orders, each by more than any stated margin, and it's otherwise too close to tell if one is within that margin. Signs are counted likewise. A percentage is null where the mean size is within the margin. Agreement between methods doesn't show that they're right.", "quantities": [{"quantity": "the mean energy of 1/2 S₂(g) → S(surface), in eV", "methods_and_checks": ["r²SCAN+rVV10, on the lowest structures that a search on learned potentials and DFT's relaxations found. A mean or a change counts from the starting surface. RPBE and rev-vdW-DF2 are single points on the r²SCAN+rVV10 structures and lattice, and of those only rev-vdW-DF2 has dispersion. The cell keeps the untreated lattice, so a modified layer can be strained. Energies have no zero-point, thermal or spin–orbit terms, and none is a barrier. These values haven't been checked against measurements. The starting surface is a rearranged form, which a search with nothing added found below the surface as it was first made."], "members": [{"member": "0.6 per nm², or 1/8 for each (1×1) cell of the unreconstructed face", "note": "Back bonds broken in the cell: 1. Added atoms that lie beneath a neighbour: 0.", "r²SCAN+rVV10": -3.01, "RPBE": -2.39, "rev-vdW-DF2": -2.87}, {"member": "3.8 per nm², or 3/4 for each (1×1) cell of the unreconstructed face", "note": "Back bonds broken in the cell: 19. Added atoms that lie beneath a neighbour: 0. Atoms other than H, N, O, S and halogens that lie over 1.2 Å from the starting places that they best match: 2 Si (up to 4.0 Å) and 2 Ti (up to 4.0 Å). New bonds among the surface's own atoms: 8 Si–Ti and 8 Si–Si. These changes count from the rearranged start. Of the back bonds of the surface as it was first made it breaks fewer (10), so some may only undo that rearrangement.", "r²SCAN+rVV10": -2.86, "RPBE": -2.27, "rev-vdW-DF2": -2.75}, {"member": "5.1 per nm², or 1 for each (1×1) cell of the unreconstructed face", "note": "Back bonds broken in the cell: 19. Added atoms that lie beneath a neighbour: 0. Atoms other than H, N, O, S and halogens that lie over 1.2 Å from the starting places that they best match: 4 Si (up to 2.8 Å) and 2 Ti (up to 3.8 Å). New bonds among the surface's own atoms: 10 Si–Ti and 9 Si–Si. These changes count from the rearranged start. Of the back bonds of the surface as it was first made it breaks fewer (8), so some may only undo that rearrangement.", "r²SCAN+rVV10": -2.82, "RPBE": -2.26, "rev-vdW-DF2": -2.72}, {"member": "7.7 per nm², or 3/2 for each (1×1) cell of the unreconstructed face", "note": "Back bonds broken in the cell: 21. Added atoms that lie beneath a neighbour: 1. Atoms other than H, N, O, S and halogens that lie over 1.2 Å from the starting places that they best match: 3 Si (up to 2.0 Å) and 2 Ti (up to 2.0 Å; 1 lifted by over 1.5 Å, and at most 1.9). New bonds among the surface's own atoms: 5 Si–Si, 6 Si–Ti and 1 Ti–Ti. These changes count from the rearranged start. Of the back bonds of the surface as it was first made it breaks fewer (18), so some may only undo that rearrangement.", "r²SCAN+rVV10": -2.56, "RPBE": -1.98, "rev-vdW-DF2": -2.49}, {"member": "11.5 per nm², or 9/4 for each (1×1) cell of the unreconstructed face", "note": "Back bonds broken in the cell: 38. Added atoms that lie beneath a neighbour: 4. Atoms other than H, N, O, S and halogens that lie over 1.2 Å from the starting places that they best match: 10 Si (up to 5.6 Å; 4 lifted by over 1.5 Å, and at most 3.8) and 2 Ti (up to 4.1 Å). With so many moved, another matching of the atoms could give far fewer broken and new bonds. New bonds among the surface's own atoms: 8 Si–Ti and 8 Si–Si.", "r²SCAN+rVV10": -2.18, "RPBE": -1.66, "rev-vdW-DF2": -2.14}, {"member": "15.3 per nm², or 3 for each (1×1) cell of the unreconstructed face", "note": "Back bonds broken in the cell: 55. Added atoms that lie beneath a neighbour: 9. Atoms other than H, N, O, S and halogens that lie over 1.2 Å from the starting places that they best match: 12 Si (up to 4.9 Å; 7 lifted by over 1.5 Å, and at most 4.0) and 2 Ti (up to 3.8 Å). With so many moved, another matching of the atoms could give far fewer broken and new bonds. New bonds among the surface's own atoms: 6 Si–Ti and 5 Si–Si. These changes count from a shifted, turned or mirrored copy of the starting surface, which is nearer to this structure. These changes count from the rearranged start. Of the back bonds of the surface as it was first made it breaks fewer (51), so some may only undo that rearrangement.", "r²SCAN+rVV10": -2.08, "RPBE": -1.56, "rev-vdW-DF2": -2.03}], "agreement": {"margin": 0.03, "all methods": {"on_each_member's_sign": {"agree": 6, "disagree": 0}, "on_each_pair's_order": {"agree": 14, "disagree": 0, "too_close_to_tell": 1}}, "RPBE against r²SCAN+rVV10": {"on_each_member's_sign": {"agree": 6, "disagree": 0}, "on_each_pair's_order": {"agree": 14, "disagree": 0, "too_close_to_tell": 1}, "mean_difference": 0.565, "mean_absolute_difference_as_percent_of_the_mean_size": 21.9, "mean_absolute_difference_in_changes_between_members_as_percent_of_their_mean_size": 10.5}, "rev-vdW-DF2 against r²SCAN+rVV10": {"on_each_member's_sign": {"agree": 6, "disagree": 0}, "on_each_pair's_order": {"agree": 14, "disagree": 0, "too_close_to_tell": 1}, "mean_difference": 0.085, "mean_absolute_difference_as_percent_of_the_mean_size": 3.3, "mean_absolute_difference_in_changes_between_members_as_percent_of_their_mean_size": 10.2}}}, {"quantity": "the change of the work function, in eV", "methods_and_checks": ["r²SCAN+rVV10, on the lowest structures that a search on learned potentials and DFT's relaxations found. A mean or a change counts from the starting surface. RPBE and rev-vdW-DF2 are single points on the r²SCAN+rVV10 structures and lattice, and of those only rev-vdW-DF2 has dispersion. The cell keeps the untreated lattice, so a modified layer can be strained. Energies have no zero-point, thermal or spin–orbit terms, and none is a barrier. These values haven't been checked against measurements. The starting surface is a rearranged form, which a search with nothing added found below the surface as it was first made. A rebuilt layer's shift of levels depends on the structure that its search ended in, which all the methods share. In 76 such layers a second search moved it by a mean 22% (0.24 eV) in r²SCAN+rVV10, and by up to 2 eV, with a change of sign. It moved 78 plain overlayers' shifts by a mean 4%, and seven of those by 0.05 to 0.5 eV."], "members": [{"member": "0.6 per nm², or 1/8 for each (1×1) cell of the unreconstructed face", "r²SCAN+rVV10": 0.03, "RPBE": 0.03, "rev-vdW-DF2": 0.03}, {"member": "3.8 per nm², or 3/4 for each (1×1) cell of the unreconstructed face", "r²SCAN+rVV10": -0.24, "RPBE": -0.22, "rev-vdW-DF2": -0.18}, {"member": "5.1 per nm², or 1 for each (1×1) cell of the unreconstructed face", "r²SCAN+rVV10": 0.09, "RPBE": 0.12, "rev-vdW-DF2": 0.15}, {"member": "7.7 per nm², or 3/2 for each (1×1) cell of the unreconstructed face", "r²SCAN+rVV10": 0.14, "RPBE": 0.17, "rev-vdW-DF2": 0.18}, {"member": "11.5 per nm², or 9/4 for each (1×1) cell of the unreconstructed face", "r²SCAN+rVV10": 0.5, "RPBE": 0.51, "rev-vdW-DF2": 0.48}, {"member": "15.3 per nm², or 3 for each (1×1) cell of the unreconstructed face", "r²SCAN+rVV10": 0.52, "RPBE": 0.54, "rev-vdW-DF2": 0.51}], "agreement": {"margin": 0.03, "all methods": {"on_each_member's_sign": {"agree": 5, "disagree": 0, "too_close_to_tell": 1}, "on_each_pair's_order": {"agree": 13, "disagree": 0, "too_close_to_tell": 2}}, "RPBE against r²SCAN+rVV10": {"on_each_member's_sign": {"agree": 5, "disagree": 0, "too_close_to_tell": 1}, "on_each_pair's_order": {"agree": 14, "disagree": 0, "too_close_to_tell": 1}, "mean_difference": 0.0183, "mean_absolute_difference_as_percent_of_the_mean_size": 7.2, "mean_absolute_difference_in_changes_between_members_as_percent_of_their_mean_size": 4.0}, "rev-vdW-DF2 against r²SCAN+rVV10": {"on_each_member's_sign": {"agree": 5, "disagree": 0, "too_close_to_tell": 1}, "on_each_pair's_order": {"agree": 13, "disagree": 0, "too_close_to_tell": 2}, "mean_difference": 0.0217, "mean_absolute_difference_as_percent_of_the_mean_size": 12.5, "mean_absolute_difference_in_changes_between_members_as_percent_of_their_mean_size": 12.4}}}, {"quantity": "the energy to take off Ti(g), in eV", "methods_and_checks": ["r²SCAN+rVV10. Each value is one local removal from the lowest structure that a search found, with ligands from within 5 Å. What stays behind was only relaxed, so a value is an upper bound, and can jump by several eV between members with the atom that was within reach and how well its hole heals. All the methods share those structures, so their agreement doesn't make such a jump a trend in etching. None has been checked against a measurement. RPBE and rev-vdW-DF2 are single points on the r²SCAN+rVV10 structures and lattice, and of those only rev-vdW-DF2 has dispersion. The cell keeps the untreated lattice, so a modified layer can be strained. Energies have no zero-point, thermal or spin–orbit terms, and none is a barrier."], "members": [{"member": "0.6 per nm², or 1/8 for each (1×1) cell of the unreconstructed face", "note": "Bonds cut: 5 Si–Ti and 1 Ti–S.", "r²SCAN+rVV10": 7.61, "RPBE": 7.2, "rev-vdW-DF2": 7.88}, {"member": "3.8 per nm², or 3/4 for each (1×1) cell of the unreconstructed face", "note": "Bonds cut: 7 Si–Ti and 2 Ti–S.", "r²SCAN+rVV10": 6.38, "RPBE": 6.06, "rev-vdW-DF2": 6.72}, {"member": "5.1 per nm², or 1 for each (1×1) cell of the unreconstructed face", "note": "Bonds cut: 7 Si–Ti and 2 Ti–S.", "r²SCAN+rVV10": 6.58, "RPBE": 6.22, "rev-vdW-DF2": 6.9}, {"member": "7.7 per nm², or 3/2 for each (1×1) cell of the unreconstructed face", "note": "Bonds cut: 7 Si–Ti and 2 Ti–S.", "r²SCAN+rVV10": 6.87, "RPBE": 6.5, "rev-vdW-DF2": 7.21}, {"member": "11.5 per nm², or 9/4 for each (1×1) cell of the unreconstructed face", "note": "Bonds cut: 4 Si–Ti and 4 Ti–S.", "r²SCAN+rVV10": 7.18, "RPBE": 6.67, "rev-vdW-DF2": 7.55}, {"member": "15.3 per nm², or 3 for each (1×1) cell of the unreconstructed face", "note": "Bonds cut: 4 Si–Ti and 3 Ti–S.", "r²SCAN+rVV10": 7.35, "RPBE": 6.96, "rev-vdW-DF2": 7.85}], "agreement": {"margin": 0.03, "all methods": {"on_each_member's_sign": {"agree": 6, "disagree": 0}, "on_each_pair's_order": {"agree": 14, "disagree": 0, "too_close_to_tell": 1}}, "RPBE against r²SCAN+rVV10": {"on_each_member's_sign": {"agree": 6, "disagree": 0}, "on_each_pair's_order": {"agree": 15, "disagree": 0}, "mean_difference": -0.393, "mean_absolute_difference_as_percent_of_the_mean_size": 5.6, "mean_absolute_difference_in_changes_between_members_as_percent_of_their_mean_size": 12.8}, "rev-vdW-DF2 against r²SCAN+rVV10": {"on_each_member's_sign": {"agree": 6, "disagree": 0}, "on_each_pair's_order": {"agree": 14, "disagree": 0, "too_close_to_tell": 1}, "mean_difference": 0.357, "mean_absolute_difference_as_percent_of_the_mean_size": 5.1, "mean_absolute_difference_in_changes_between_members_as_percent_of_their_mean_size": 14.8}}}, {"quantity": "the energy to take off SiS(g), in eV", "methods_and_checks": ["r²SCAN+rVV10. Each value is one local removal from the lowest structure that a search found, with ligands from within 5 Å. What stays behind was only relaxed, so a value is an upper bound, and can jump by several eV between members with the atom that was within reach and how well its hole heals. All the methods share those structures, so their agreement doesn't make such a jump a trend in etching. None has been checked against a measurement. RPBE and rev-vdW-DF2 are single points on the r²SCAN+rVV10 structures and lattice, and of those only rev-vdW-DF2 has dispersion. The cell keeps the untreated lattice, so a modified layer can be strained. Energies have no zero-point, thermal or spin–orbit terms, and none is a barrier."], "members": [{"member": "0.6 per nm², or 1/8 for each (1×1) cell of the unreconstructed face", "note": "Bonds cut: 2 Si–Ti, 2 Si–Si, 1 Ti–S and 1 Si–S. It had 1 of its 1 ligand already. With the rest in its lowest known form it would be 4.28 eV in r²SCAN+rVV10.", "r²SCAN+rVV10": 4.59, "RPBE": 3.4, "rev-vdW-DF2": 4.23}, {"member": "3.8 per nm², or 3/4 for each (1×1) cell of the unreconstructed face", "note": "Bonds cut: 4 Si–Ti, 3 Si–Si, 2 Ti–S and 2 Si–S. It had none of its 1 ligand, and took 1 from other atoms.", "r²SCAN+rVV10": 4.48, "RPBE": 3.39, "rev-vdW-DF2": 4.12}, {"member": "5.1 per nm², or 1 for each (1×1) cell of the unreconstructed face", "note": "Bonds cut: 4 Si–Ti, 3 Si–Si, 2 Ti–S and 1 Si–S. It had 1 of its 1 ligand already.", "r²SCAN+rVV10": 4.73, "RPBE": 3.65, "rev-vdW-DF2": 4.37}, {"member": "7.7 per nm², or 3/2 for each (1×1) cell of the unreconstructed face", "note": "Bonds cut: 1 Si–Si, 2 Si–Ti, 2 Si–S and 2 Ti–S. It had 1 of its 1 ligand already.", "r²SCAN+rVV10": 3.3, "RPBE": 2.17, "rev-vdW-DF2": 3.02}, {"member": "11.5 per nm², or 9/4 for each (1×1) cell of the unreconstructed face", "note": "Bonds cut: 1 Si–Si, 1 Si–Ti and 2 Si–S. It had 1 of its 1 ligand already.", "r²SCAN+rVV10": 3.16, "RPBE": 2.03, "rev-vdW-DF2": 2.75}, {"member": "15.3 per nm², or 3 for each (1×1) cell of the unreconstructed face", "note": "Bonds cut: 1 Si–Ti, 1 Si–Si and 3 Si–S. It had 1 of its 1 ligand already.", "r²SCAN+rVV10": 3.2, "RPBE": 1.94, "rev-vdW-DF2": 2.98}], "agreement": {"margin": 0.03, "all methods": {"on_each_member's_sign": {"agree": 6, "disagree": 0}, "on_each_pair's_order": {"agree": 13, "disagree": 1, "too_close_to_tell": 1}}, "RPBE against r²SCAN+rVV10": {"on_each_member's_sign": {"agree": 6, "disagree": 0}, "on_each_pair's_order": {"agree": 13, "disagree": 1, "too_close_to_tell": 1}, "mean_difference": -1.15, "mean_absolute_difference_as_percent_of_the_mean_size": 29.3, "mean_absolute_difference_in_changes_between_members_as_percent_of_their_mean_size": 9.1}, "rev-vdW-DF2 against r²SCAN+rVV10": {"on_each_member's_sign": {"agree": 6, "disagree": 0}, "on_each_pair's_order": {"agree": 15, "disagree": 0}, "mean_difference": -0.332, "mean_absolute_difference_as_percent_of_the_mean_size": 8.5, "mean_absolute_difference_in_changes_between_members_as_percent_of_their_mean_size": 9.0}}}]}